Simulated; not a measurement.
{"material": "P4₂/mnm IrO₂(101) on R3m GeTe(11-20)", "family": "metals on semiconductors and insulators", "design": {"substrate": "GeTe", "film": "IrO2", "fit": 1}, "method": "One abrupt interface between two stoichiometric slabs in vacuum, at 0 K, with the film strained to the substrate. Indices are on the axes of each space group's standard setting. Each crystal was relaxed beforehand in r²SCAN+rVV10 in VASP. The learned potential PET-MAD ranked its faces and endings, and with D3 chose the arrangement, and but for magnetic metals and some other magnets set the film's thinning and inner displacements and each slab's far face, which DFT holds as they are. r²SCAN+rVV10 in our DFT code (PAW, 480 eV, dipole correction) relaxed up to 6 Å on each side of the interface, and the same atoms of each slab alone, for up to three pairs of endings. The values are those of the pair with the highest work of separation less the cost of its two cuts, which is the potential's less what the bare slabs gain in DFT. Band edges are those of the unstrained bulk crystals in HSE06, plus any spin–orbit shift, lined up by the atoms' potentials in each slab's middle, and followed to the interface along any field there. The spin–orbit shifts of GeTe are HSE06's own, on that build. They're how far the whole zone's edges move, against the mean potential, when the coupling is turned on.", "check_against_measurements": {"summary": "The barriers were compared with published measurements on 249 pairs, whatever face was measured and with a pair's two barriers related by its measured gap, and were 0.45 eV off for electrons and 0.53 for holes (root mean square), with the largest misses on wide gaps. Their differences between two substrates under one metal beat predicting none, though for electrons only narrowly without the gaps of over 5 eV, but those between two metals on one substrate didn't: they were 0.44 eV off against 0.38, though 70% of those measured at 0.2 eV or more had the right sign. The works were compared with those of 62 pairs, mostly from liquid drops on ceramics or glass and then raised by 28% (the median by which the solid metals' calculated surface energies exceed their liquids' measured surface tensions), and were 0.76 J/m² too high on average, most of all on nitrides, SiC and diamond, and their differences were worse than predicting none (1.04 against 0.54 J/m²). The dipole is unchecked. Where two metals' barriers were calculated to differ by 0.65 eV or more, the measured difference was typically a third of that, so a ranking of metals is the calculation's, and may not hold in real contacts. The 25 electron barriers that were calculated at 0.6 eV or less, with 1.5 eV or more for holes, were 0.5 eV too low on average. About a fifth of the library was added after this comparison: most of its magnets, ordered alloys and semimetals, every crystal of over 24 atoms, and those with Pr, Nd or a noble gas. Eleven electron barriers with those metals, seven of them Cr's, were then 0.77 eV off, or 0.43 without Cr on BN, which was 2.2 eV too low. Three more were stopped unfinished.", "properties": {"electron barrier": {"bar": "missed, with an error in a change of substrate of 0.63 eV, against a bar of 0.40 and 1.31 for predicting no change", "least_change_taken_as_resolved": "0.65 eV"}, "hole barrier": {"bar": "missed, with an error in a change of substrate of 0.80 eV, against a bar of 0.40 and 1.71 for predicting no change", "least_change_taken_as_resolved": "0.8 eV"}}, "failed": {"a barrier's change between two metals on one substrate": "an error of 0.44 eV, against a bar of 0.40 and 0.38 for predicting no change", "work of separation": "an error in a change of 1.04 J/m², against a bar of 0.45 and 0.54 for predicting no change"}}, "known_limit": "Against measurements of liquid metals on crystals with a gap, this method's works of separation did worse than predicting no change. They are those of ideal, clean faces, and can be many times the measured ones, above all on diamond, SiC and nitrides. Our DFT code often warns that a k-mesh, which is shifted off Γ, lacks the crystal's symmetry. For 107 bulk crystals with that warning, the HSE06 gaps were within 0.1 eV of VASP's. Its effect on the slabs is untested.", "warnings": ["Nothing tests how far the two crystals would react in time, or whether this interface could be grown. Other faces, endings or oxygen contents can give very different values."], "caution": "Some of these results are doubtful; see the notes after them.", "substrate": {"formula": "GeTe", "space_group": "R3m", "lattice_lengths_A": [4.177, 4.177, 10.751], "face": "(11-20)", "cells_in_the_ending": 1, "outer_planes_before_relaxing": "GeTe, GeTe at 2.1 Å", "on_the_relaxed_bare_face": "each element's outermost atom lies at a depth of 0.0 Å for Te and 0.2 Å for Ge", "hse06_gap_eV": 0.6, "r2scan_rvv10_gap_without_spin_orbit_coupling_eV": 0.55, "spin_orbit_coupling_included": true, "bare_ionisation_energy_eV": 4.65, "bare_electron_affinity_eV": 4.05}, "film": {"formula": "IrO2", "space_group": "P4_2/mnm", "lattice_lengths_A": [4.47, 4.47, 3.159], "face": "(101)", "cells_in_the_ending": 1, "outer_planes_before_relaxing": "O₂, Ir₂ at 0.8 Å, O₂ at 1.6 Å, O₂ at 2.6 Å", "on_the_relaxed_bare_face": "each element's outermost atom lies at a depth of 0.0 Å for O and 0.7 Å for Ir", "note": "The lattice lengths are the unstrained crystal's, and the bare levels the strained film's.", "bare_work_function_eV": 5.33}, "fit": "4 cells of IrO₂(101) on 4 of GeTe(11-20), with [11-1] along [1-100], in 103.7 Å² and 208 atoms; the film is strained by +4.8% and +1.1% in the plane and −2.2% along its normal", "values": {"electron_barrier_eV": 0.38, "hole_barrier_eV": 0.22, "work_of_separation_J_per_m2": 1.77, "shortest_distance_across_A": 1.82, "interface_dipole_eV": 0.9}, "standard_errors": {}, "definitions": {"electron_barrier_eV": "The substrate's conduction edge less the Fermi level.", "hole_barrier_eV": "The Fermi level less the substrate's valence edge.", "work_of_separation_J_per_m2": "The energy to part the interface into two relaxed slabs, with the film still strained.", "shortest_distance_across_A": "The shortest distance between an atom of the substrate and one of the film.", "interface_dipole_eV": "How far joining raises the film's levels against the substrate's, from where a common vacuum level puts them."}, "search": ["the learned potential PET-MAD, with D3's dispersion, relaxed 32 placings, and has a work of separation of 1.78 J/m² for this one", "GeTe ends, before relaxing and in one cell of its face, in GeTe, GeTe at 2.1 Å", "IrO₂ ends, before relaxing and in one cell of its face, in O₂, Ir₂ at 0.8 Å, O₂ at 1.6 Å, O₂ at 2.6 Å"], "other_endings": [], "bonding": "shortest distance across 1.82 Å (O–Ge, the film's atom first); contacts within 1.17 times their covalent radii and 0.7 Å of both atoms' shortest: O–Ge 6.8 per nm² at 1.82–1.92 Å, O–Te 1.0 per nm² at 2.07 Å, Ir–Ge 1.9 per nm² at 2.35–2.37 Å, Ir–Te 5.8 per nm² at 2.60–2.73 Å", "structure": {"cell_A": [[-4.039, 6.002, 0.0], [-13.239, -6.002, 0.0], [0.0, 0.0, 48.0]], "symbols": "Ge Te Ge Te Ge Te Ge Te Ge Te Ge Te Ge Te Ge Te Ge Te Ge Te Ge Te Ge Te Ge Te Ge Te Ge Te Ge Te Ge Te Ge Te Ge Te Ge Te Ge Te Ge Te Ge Te Ge Te Ge Te Ge Te Ge Te Ge Te Ge Te Ge Te Ge Te Ge Te Ge Te Ge Te Ge Te Ge Te Ge Te Ge Te Ge Te Ge Te Ge Te Ge Te Ge Te Ge Te O O Ir Ir O O O O Ir Ir O O O O Ir Ir O O O O Ir Ir O O O O Ir Ir O O O O Ir Ir O O O O Ir Ir O O O O Ir Ir O O O O Ir Ir O O O O Ir Ir O O O O Ir Ir O O O O Ir Ir O O O O Ir Ir O O O O Ir Ir O O O O Ir Ir O O O O Ir Ir O O O O Ir Ir O O O O Ir Ir O O O O Ir Ir O O O O Ir Ir O O", "substrate_atoms": 88, "positions_from_the_learned_potential_A": [[-4.62, 0.07, 7.28], [-8.85, 2.76, 7.01], [-6.84, -3.07, 8.89], [-6.84, -0.22, 9.08], [-4.41, 0.08, 11.35], [-8.82, 2.79, 11.28], [-10.68, 2.99, 13.34], [-6.79, -0.21, 13.34], [-4.34, -0.01, 15.43], [-8.81, 2.79, 15.43], [-10.68, 2.99, 17.52], [-6.79, -0.21, 17.52], [-4.34, -0.01, 19.6], [-8.81, 2.79, 19.6], [-10.68, 2.99, 21.69], [-6.79, -0.21, 21.69], [-4.49, -0.04, 23.85], [-8.83, 2.72, 23.88], [-10.83, 2.89, 25.76], [-6.73, -0.38, 25.93], [-3.88, -0.03, 28.63], [-9.24, 1.4, 28.1], [-0.3, 0.07, 7.28], [-4.53, 2.76, 7.01], [-6.56, 2.94, 8.89], [-2.52, -0.22, 9.08], [-0.09, 0.08, 11.35], [-4.5, 2.79, 11.28], [-6.36, 2.99, 13.34], [-2.47, -0.21, 13.34], [-4.06, 5.99, 15.43], [-4.49, 2.79, 15.43], [-6.36, 2.99, 17.52], [-2.47, -0.21, 17.52], [-4.06, 5.99, 19.6], [-4.49, 2.79, 19.6], [-6.36, 2.99, 21.69], [-2.47, -0.21, 21.69], [-0.05, -0.0, 23.77], [-4.65, 2.8, 23.95], [-6.43, 3.1, 26.13], [-2.72, -0.13, 26.01], [-13.17, -5.61, 27.58], [-4.47, 3.86, 28.09], [-13.26, 0.07, 7.28], [-13.45, -3.24, 7.01], [-2.24, 2.94, 8.89], [-15.48, -0.22, 9.08], [-13.05, 0.08, 11.35], [-13.42, -3.21, 11.28], [-2.04, 2.99, 13.34], [-15.43, -0.21, 13.34], [-12.98, -0.01, 15.43], [-13.41, -3.21, 15.43], [-2.04, 2.99, 17.52], [-15.43, -0.21, 17.52], [-12.98, -0.01, 19.6], [-13.41, -3.21, 19.6], [-2.04, 2.99, 21.69], [-15.43, -0.21, 21.69], [-12.97, -0.03, 23.79], [-13.45, -3.18, 23.88], [-2.21, 3.16, 25.91], [-15.26, -0.11, 25.7], [-12.87, -0.23, 27.99], [-13.35, -2.88, 27.7], [-8.94, 0.07, 7.28], [-9.13, -3.24, 7.01], [-11.16, -3.07, 8.89], [-11.16, -0.22, 9.08], [-8.73, 0.08, 11.35], [-9.1, -3.21, 11.28], [-10.96, -3.01, 13.34], [-11.11, -0.21, 13.34], [-8.66, -0.01, 15.43], [-9.09, -3.21, 15.43], [-10.96, -3.01, 17.52], [-11.11, -0.21, 17.52], [-8.66, -0.01, 19.6], [-9.09, -3.21, 19.6], [-10.96, -3.01, 21.69], [-11.11, -0.21, 21.69], [-8.75, -0.1, 23.87], [-8.99, -3.23, 23.77], [-11.07, -3.01, 25.77], [-10.99, -0.28, 25.8], [-7.19, -0.63, 28.62], [-9.54, -3.73, 28.13], [-15.23, -2.19, 40.99], [-12.7, -3.42, 40.98], [-14.41, -3.76, 40.24], [-11.18, -2.5, 40.24], [-12.52, -1.05, 39.54], [-15.04, 0.22, 39.55], [-11.67, -3.12, 38.47], [-14.5, -2.97, 38.47], [-11.03, -4.86, 37.77], [-13.04, -1.82, 37.77], [-14.4, -0.55, 37.01], [-11.57, -0.74, 37.01], [-13.55, -2.65, 36.0], [-11.02, -3.9, 36.0], [-12.84, -4.33, 35.23], [-14.86, -1.34, 35.24], [-10.86, -1.53, 34.46], [-13.38, -0.26, 34.47], [-15.32, -2.17, 33.46], [-12.82, -3.42, 33.45], [-14.64, -3.87, 32.68], [-11.33, -2.33, 32.69], [-12.67, -1.04, 31.94], [-15.17, 0.23, 31.94], [-11.77, -3.17, 30.92], [-14.64, -2.96, 30.91], [-3.22, 2.55, 30.12], [-13.13, -1.92, 30.18], [-14.28, -0.49, 29.34], [-11.67, -0.73, 29.32], [-9.9, -3.69, 40.99], [-11.41, 1.08, 40.98], [-13.12, 0.75, 40.24], [-9.88, 2.0, 40.24], [-7.19, -2.55, 39.54], [-9.71, -1.29, 39.55], [-10.38, 1.38, 38.47], [-13.21, 1.53, 38.47], [-9.74, -0.36, 37.77], [-7.71, -3.32, 37.77], [-9.07, -2.05, 37.01], [-6.24, -2.24, 37.01], [-12.26, 1.86, 36.0], [-9.73, 0.6, 36.0], [-11.55, 0.17, 35.23], [-9.53, -2.84, 35.24], [-9.56, 2.99, 34.48], [-8.05, -1.76, 34.47], [-10.0, -3.63, 33.47], [-11.55, 1.12, 33.48], [-13.35, 0.67, 32.72], [-10.08, 2.23, 32.72], [-7.28, -2.4, 31.94], [-9.87, -1.23, 31.91], [-10.7, 1.47, 30.99], [-13.32, 1.68, 31.0], [-10.97, -4.82, 30.15], [-7.87, -3.15, 30.16], [-8.74, -1.47, 29.26], [-6.32, -2.17, 29.24], [-8.61, 0.81, 40.99], [-6.08, -0.42, 40.98], [-7.79, -0.75, 40.24], [-4.56, 0.5, 40.24], [-5.9, 1.95, 39.54], [-8.42, 3.22, 39.55], [-5.05, -0.12, 38.47], [-7.88, 0.03, 38.47], [-4.41, -1.86, 37.77], [-6.42, 1.18, 37.77], [-7.78, 2.45, 37.01], [-4.95, 2.26, 37.01], [-6.93, 0.36, 36.0], [-4.4, -0.9, 36.0], [-6.22, -1.33, 35.23], [-8.24, 1.67, 35.24], [-4.23, 1.48, 34.46], [-6.76, 2.74, 34.47], [-8.78, 0.88, 33.5], [-6.24, -0.35, 33.49], [-8.07, -0.77, 32.72], [-4.72, 0.66, 32.71], [-5.97, 2.01, 31.92], [-8.54, 3.18, 31.92], [-5.31, -0.23, 31.02], [-8.15, 0.35, 31.06], [-9.87, -0.07, 30.15], [-6.55, 1.05, 30.12], [-7.8, 2.49, 29.2], [-4.84, 1.52, 29.16], [-3.28, -0.69, 40.99], [-4.79, 4.08, 40.98], [-6.5, 3.75, 40.24], [-16.5, -1.0, 40.24], [-0.57, 0.45, 39.54], [-3.09, 1.72, 39.55], [-3.76, 4.38, 38.47], [-6.59, 4.53, 38.47], [-3.12, 2.64, 37.77], [-1.09, -0.32, 37.77], [-2.45, 0.95, 37.01], [-12.86, -5.24, 37.01], [-5.64, 4.86, 36.0], [-3.11, 3.6, 36.0], [-4.93, 3.17, 35.23], [-2.91, 0.16, 35.24], [-16.19, -0.03, 34.46], [-1.43, 1.23, 34.47], [-3.41, -0.67, 33.47], [-4.91, 4.08, 33.47], [-6.73, 3.64, 32.7], [-16.65, -0.86, 32.7], [-0.7, 0.44, 31.93], [-3.18, 1.62, 31.91], [-3.86, 4.25, 30.98], [-6.68, 4.51, 30.91], [-4.46, -1.79, 30.09], [-1.09, -0.49, 30.15], [-2.41, 0.87, 29.25], [-12.75, -5.43, 29.37]], "relaxed_positions_A": [[-4.62, 0.07, 7.28], [-8.85, 2.76, 7.01], [-6.84, -3.07, 8.89], [-6.84, -0.22, 9.08], [-4.41, 0.08, 11.35], [-8.82, 2.79, 11.28], [-10.68, 2.99, 13.34], [-6.79, -0.21, 13.34], [-4.34, -0.01, 15.43], [-8.81, 2.79, 15.43], [-10.68, 2.99, 17.52], [-6.79, -0.21, 17.52], [-4.34, -0.01, 19.6], [-8.81, 2.79, 19.6], [-10.68, 2.99, 21.69], [-6.79, -0.21, 21.69], [-4.46, -0.07, 23.83], [-8.8, 2.72, 23.84], [-10.8, 2.8, 25.72], [-6.71, -0.49, 25.93], [-3.89, 0.01, 28.66], [-9.23, 1.43, 28.12], [-0.3, 0.07, 7.28], [-4.53, 2.76, 7.01], [-6.56, 2.94, 8.89], [-2.52, -0.22, 9.08], [-0.09, 0.08, 11.35], [-4.5, 2.79, 11.28], [-6.36, 2.99, 13.34], [-2.47, -0.21, 13.34], [-4.06, 5.99, 15.43], [-4.49, 2.79, 15.43], [-6.36, 2.99, 17.52], [-2.47, -0.21, 17.52], [-4.06, 5.99, 19.6], [-4.49, 2.79, 19.6], [-6.36, 2.99, 21.69], [-2.47, -0.21, 21.69], [-0.05, -0.06, 23.75], [-4.63, 2.79, 23.94], [-6.41, 3.09, 26.13], [-2.71, -0.16, 25.99], [-13.19, -5.55, 27.61], [-4.44, 3.89, 28.1], [-13.26, 0.07, 7.28], [-13.45, -3.24, 7.01], [-2.24, 2.94, 8.89], [-15.48, -0.22, 9.08], [-13.05, 0.08, 11.35], [-13.42, -3.21, 11.28], [-2.04, 2.99, 13.34], [-15.43, -0.21, 13.34], [-12.98, -0.01, 15.43], [-13.41, -3.21, 15.43], [-2.04, 2.99, 17.52], [-15.43, -0.21, 17.52], [-12.98, -0.01, 19.6], [-13.41, -3.21, 19.6], [-2.04, 2.99, 21.69], [-15.43, -0.21, 21.69], [-12.94, -0.06, 23.81], [-13.44, -3.23, 23.8], [-2.16, 3.14, 25.83], [-15.29, -0.14, 25.63], [-12.91, -0.19, 28.06], [-13.33, -2.8, 27.7], [-8.94, 0.07, 7.28], [-9.13, -3.24, 7.01], [-11.16, -3.07, 8.89], [-11.16, -0.22, 9.08], [-8.73, 0.08, 11.35], [-9.1, -3.21, 11.28], [-10.96, -3.01, 13.34], [-11.11, -0.21, 13.34], [-8.66, -0.01, 15.43], [-9.09, -3.21, 15.43], [-10.96, -3.01, 17.52], [-11.11, -0.21, 17.52], [-8.66, -0.01, 19.6], [-9.09, -3.21, 19.6], [-10.96, -3.01, 21.69], [-11.11, -0.21, 21.69], [-8.73, -0.12, 23.88], [-8.98, -3.24, 23.75], [-11.06, -3.03, 25.72], [-10.95, -0.29, 25.8], [-7.22, -0.62, 28.63], [-9.57, -3.69, 28.15], [-15.24, -2.17, 40.97], [-12.71, -3.41, 40.96], [-14.43, -3.74, 40.22], [-11.19, -2.48, 40.22], [-12.53, -1.03, 39.52], [-15.05, 0.23, 39.53], [-11.68, -3.1, 38.45], [-14.52, -2.96, 38.45], [-11.04, -4.85, 37.75], [-13.05, -1.81, 37.75], [-14.41, -0.53, 36.99], [-11.58, -0.72, 36.99], [-13.56, -2.63, 35.98], [-11.03, -3.89, 35.98], [-12.86, -4.32, 35.21], [-14.88, -1.32, 35.21], [-10.88, -1.51, 34.46], [-13.39, -0.24, 34.47], [-15.34, -2.14, 33.46], [-12.83, -3.41, 33.45], [-14.65, -3.85, 32.68], [-11.35, -2.31, 32.69], [-12.7, -1.02, 31.97], [-15.2, 0.26, 31.95], [-11.8, -3.14, 30.95], [-14.65, -2.94, 30.93], [-3.21, 2.55, 30.13], [-13.15, -1.9, 30.2], [-14.3, -0.45, 29.36], [-11.69, -0.67, 29.38], [-9.91, -3.67, 40.97], [-11.42, 1.1, 40.96], [-13.14, 0.76, 40.22], [-9.9, 2.02, 40.22], [-7.2, -2.53, 39.52], [-9.72, -1.27, 39.53], [-10.39, 1.4, 38.45], [-13.23, 1.55, 38.45], [-9.75, -0.35, 37.75], [-7.72, -3.31, 37.75], [-9.08, -2.03, 36.99], [-6.26, -2.22, 36.99], [-12.27, 1.87, 35.98], [-9.74, 0.62, 35.98], [-11.56, 0.18, 35.21], [-9.55, -2.82, 35.21], [-9.57, 3.01, 34.46], [-8.06, -1.74, 34.46], [-10.02, -3.6, 33.46], [-11.57, 1.15, 33.48], [-13.37, 0.7, 32.71], [-10.11, 2.25, 32.72], [-7.31, -2.37, 31.95], [-9.9, -1.2, 31.93], [-10.75, 1.48, 31.01], [-13.34, 1.72, 31.02], [-10.99, -4.77, 30.16], [-7.89, -3.13, 30.18], [-8.77, -1.47, 29.28], [-6.34, -2.16, 29.27], [-8.62, 0.83, 40.97], [-6.09, -0.4, 40.96], [-7.81, -0.74, 40.22], [-4.57, 0.52, 40.22], [-5.91, 1.97, 39.52], [-8.43, 3.23, 39.53], [-5.06, -0.1, 38.45], [-7.9, 0.04, 38.45], [-4.42, -1.85, 37.75], [-6.43, 1.19, 37.75], [-7.79, 2.47, 36.99], [-4.96, 2.28, 36.99], [-6.94, 0.37, 35.98], [-4.41, -0.89, 35.98], [-6.24, -1.32, 35.21], [-8.26, 1.68, 35.21], [-4.24, 1.5, 34.45], [-6.77, 2.76, 34.46], [-8.81, 0.91, 33.49], [-6.26, -0.33, 33.48], [-8.1, -0.74, 32.72], [-4.75, 0.68, 32.71], [-6.0, 2.04, 31.92], [-8.57, 3.21, 31.91], [-5.31, -0.21, 31.04], [-8.18, 0.37, 31.07], [-9.89, -0.04, 30.16], [-6.56, 1.05, 30.14], [-7.81, 2.49, 29.2], [-4.83, 1.55, 29.2], [-3.29, -0.67, 40.97], [-4.8, 4.1, 40.96], [-6.52, 3.76, 40.22], [-16.52, -0.98, 40.22], [-0.58, 0.47, 39.52], [-3.1, 1.73, 39.53], [-3.77, 4.4, 38.45], [-6.61, 4.55, 38.45], [-3.13, 2.65, 37.75], [-1.1, -0.31, 37.75], [-2.46, 0.97, 36.99], [-12.88, -5.22, 36.99], [-5.65, 4.87, 35.98], [-3.12, 3.62, 35.98], [-4.94, 3.18, 35.21], [-2.93, 0.18, 35.21], [-16.21, -0.02, 34.45], [-1.44, 1.25, 34.46], [-3.43, -0.64, 33.47], [-4.93, 4.1, 33.45], [-6.75, 3.67, 32.69], [-16.66, -0.85, 32.7], [-0.74, 0.45, 31.93], [-3.19, 1.63, 31.92], [-3.87, 4.25, 30.99], [-6.69, 4.51, 30.9], [-4.48, -1.78, 30.09], [-1.09, -0.51, 30.15], [-2.39, 0.87, 29.27], [-12.77, -5.41, 29.4]], "largest_force_eV_per_A": 0.037}, "notes_on_the_results": {"warnings": ["The joined cell has rearranged, moving an atom of Ge in GeTe by 1.7 Å, and another search could end elsewhere.", "The crystals have begun to react or mix, and the values include that. These atoms have lost at least half of their shortest bonds to their own crystal, and are bonded to the other: 2 Ge of GeTe (from Te to O).", "The comparison with measurements had no search of the whole zone, and took every spin–orbit shift from r²SCAN, so it doesn't test how the edges of GeTe are found here."]}, "run_times": ["structure search with the learned potential PET-MAD and D3 (208 atoms): 767 s on 16 vCPUs (AMD EPYC).", "r²SCAN+rVV10 potentials and edges of a bulk crystal in our DFT code (2 atoms): 11 s on 16 vCPUs (AMD EPYC).", "HSE06 band edges of a bulk crystal in our DFT code (2 atoms): 11 s on 16 vCPUs (AMD EPYC).", "r²SCAN+rVV10 relaxation of a slab in our DFT code, 3 runs (88 to 208 atoms): 83 to 613 s each on 16 vCPUs (AMD EPYC).", "r²SCAN+rVV10 single point of a slab in our DFT code (208 atoms): 299 s on 60 vCPUs (Intel Xeon).", "r²SCAN+rVV10 single point of a slab in our DFT code, 2 runs (88 to 120 atoms): 101 to 124 s each on 16 vCPUs (AMD EPYC).", "HSE06 band edges of GeTe, at listed points and over the zone, in our DFT code (2 atoms): 11 s on 16 vCPUs (AMD EPYC).", "HSE06 band edges of GeTe over the zone, without and with spin–orbit coupling, each started from r²SCAN, in our DFT code (2 atoms): 110 s on 16 vCPUs (Intel Xeon)."]}